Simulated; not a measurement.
{"formula": "La2CoSi3", "space_group": "P6/mmm", "property": "magnetic ground state among collinear orders", "method": {"name": "r²SCAN", "program": "dft", "known_error": "On metals of V to Ni other than oxides and halides in our tests, it told rightly whether a magnet has a net moment or is an antiferromagnet in 82 of 96, made strong magnets' net moments 14% too large on average, and gave moments to 13 of 22 that have no magnetic order. Its competing phases and elements may have used one too. Put on one zero, their energies agreed within 0.13 meV per atom in nine of ten, but about one magnetic run in fifty ended in another state."}, "notes": ["The moments are spins alone, and a site's is that within a sphere whose radius is about 0.4 of its atom's shortest bond.", "A label such as La2 counts that element's sites, in the structure's order.", "Plain r²SCAN's moments in the antiferromagnetic metals that we tested were about right where the measured ones are large, but 1 to 2 μB too high where those are about 2 μB or less. Plain r²SCAN also gives moments, small or large, to many metals that have no magnetic order."], "caution": "Some of these results are doubtful; see the notes after them.", "structure": {"cell": {"a": 8.142, "c": 4.402}, "sites": [["La", "1a", 0, 0, 0], ["La", "3f", 0.5, 0, 0], ["Co", "2d", "1/3", "2/3", 0.5], ["Si", "6m", 0.1712, 0.3424, 0.5]], "relaxed_in": "r²SCAN", "starting_structure": "a guess, made by putting other elements into a structure that a learned potential had relaxed, and scaling its cell"}, "values": {"magnetic_order": "antiferromagnetic", "kind_of_order_is_decided_in_this_method": true, "net_moment_μB_per_formula_unit": 0.0, "site_moments_μB": {"La2": [0.08, -0.08, 0.0], "Co": [0.95, -0.95]}, "list_of_orders": [{"order": "the ground state's order (spins opposed in none of the Co–Co pairs at 4.39 Å and 2/3 at 4.69 Å)", "energy_meV_per_magnetic_atom": -17.0}, {"order": "spins opposed in all of the Co–Co pairs at 4.39 Å and all at 4.69 Å", "energy_meV_per_magnetic_atom": -14.7}, {"order": "spins opposed in all of the Co–Co pairs at 4.39 Å and 2/3 at 4.69 Å", "energy_meV_per_magnetic_atom": -12.4}, {"order": "spins opposed in none of the Co–Co pairs at 4.39 Å and all at 4.69 Å (0.7 μB on Co)", "energy_meV_per_magnetic_atom": -5.5}, {"order": "no moments", "energy_meV_per_magnetic_atom": 0}]}, "ground_state": {"method": "r²SCAN", "program": "dft", "energy_above_hull_meV_per_atom": 0}, "notes_on_the_results": {"notes": ["By their coarse meshes of k-points, the list's energies can be several meV off.", "Spins are parallel out to 4.40 Å, and opposed in 2/3 of the Co–Co pairs at 4.70 Å and in 2/3 at 6.44 Å. The spins form alternating (110) layers, 4.1 Å apart. Only some starts reach its moments, and DFT often gives such a metal moments that the real one lacks, so this one's may not be real.", "This is the lowest state found from 11 collinear starts. The list's distances and energies, per Co, are from rougher runs with fewer k-points, on the structure relaxed from parallel spins. With the two compared states relaxed and with the full k-points, this state lies 17.4 meV per Co below the state without moments. The list leaves out further states, from −3.7 up.", "In its magnetic order, a distortion shifts atoms by up to 0.01 Å, which is averaged out in the structure that is given."]}}